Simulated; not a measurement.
{"film": "amorphous In–Ga–Zn oxide (In:Ga:Zn = 2:3:1)", "defect": "one H in an oxygen vacancy", "series": "Single H atoms in oxygen vacancies in amorphous In–Ga–Zn oxide (In:Ga:Zn = 2:3:1), from site to site", "method": "Plane-wave PAW DFT in our DFT code, at the one k-point (¼, ¼, ¼) and at the film's own fixed lattice. r²SCAN found the structures, with the middle of a smooth cutoff at 330 eV in the searches and then at 540 eV. HSE06, DD-PBE0 and HISS are single points at those structures, at 510 eV. DD-PBE0 has 1/ε∞ = 0.282 of exact exchange, by the film's calculated ε∞, and HISS is a double range-separated hybrid. An even number of electrons was relaxed without spin, and then tested for a lower magnetic state in r²SCAN, but in the hybrids only at saddles with a narrow gap. \"HSE06, relaxed\" is no single point, but has each structure converged again in HSE06. At each charge DFT relaxed starting structures about the site, and for a full shell that stayed there a learned potential proposed more. The lowest form at the site was taken, which needn't be the lowest in the cell. Where hops were searched, it then settled, step by step, into any lower minimum that it reaches with its electrons kept, either over less than 0.2 eV or, if that minimum is no hop away, by a way no higher than its lowest hop. Values are for the settled form unless they say otherwise. Only forms with the H on metal were searched, and a hydroxyl beside trapped electrons may lie lower. Further electrons count as the defect's if a metal within 4.2 Å of the H has a good share of them, so their trap may be a new bond beside it. Some starts at −1 moved metals or an O by 1 to 3 Å to make room for one, and how fast such a form arises is unknown. The learned potential followed up only the first round of those starts, and only where that gave a new or lower form. A hop moves an O or H by over 1.5 Å to another site, or changes what an H is bonded to. It keeps any trapped electrons at every minimum and saddle on its way, and in r²SCAN has a barrier back of at least 0.15 eV. Its barrier is r²SCAN's highest saddle over the start, with no zero-point energy or correction for images. Where it has several, those within 0.1 eV of that one were tested too, and some lower ones, as where its prefactor is large. Its rate adds the waiting time over any of them that lengthens the wait by a quarter or more in some method. An untested one may still be the slowest. A rate is along that one way, and counts no time in any minimum but the start. A hop's end may fall further. A single hop may be undone, so these aren't the activation energies of diffusion. Climbing-image nudged elastic bands (NEBs) ran towards the likeliest neighbouring minima. A saddle was sought at each hump, and any that converged was relaxed down both sides, until saddles, or NEBs with no hump, joined the two ends, or a few rounds had run. The lowest hops found are given, with each sort of end in turn. Rates are from harmonic transition-state theory with quantum modes and no thermal expansion, times Skodje and Truhlar's tunnelling factor for a parabolic barrier. A prefactor is one saddle's rate divided by exp(−barrier/kT), so it includes the zero-point energy, which the barrier leaves out. Every method's rate has r²SCAN's prefactor, in which any other mode within 15 cm⁻¹ of zero counts as 15. The modes are the whole cell's, at the lower cutoff. Structures and charges are r²SCAN's. In, Ga and Zn count as bonded to O within 2.65, 2.35 and 2.5 Å, and to H within 2.45, 2.2 and 2.25. A bond to O is broken or made if it passes that by 0.15 Å on both sides. Coordinates are in Å from the O, the vacant site, the H or the middle of two H.", "film's_making": "The film is modelled by 8 cubic, periodic and stoichiometric cells of 174 atoms, with no surface and no hydrogen of their own. A learned potential cooled each from a melt, at 10 K/ps from 1,900 to 700 K, at no pressure. r²SCAN relaxed the cells to zero pressure, though a cube keeps a shear stress of about 1 GPa, and aged them: it put a vacancy (neutral, and +2) or a proton at each O, or a hydride beside each metal atom, relaxed, undid that and relaxed again, and kept any form that was over 0.04 eV lower with no O–O or metal–metal bond. A wider search can still find lower ones. A sputtered or ALD film isn't made so, and its structure may differ.", "known_errors": "At 34 sites r²SCAN's search was repeated with twice the effort and another seed. Of their 50 lowest barriers, 37 stayed within 0.05 eV. The rest moved by a median of 24%, and three several-fold, mostly as the defect began in another form. At the full cutoff and with opposite finite differences, 12 hops' r²SCAN prefactors moved by 0.08 of a decade (root mean square; 20%), but the harmonic approximation itself wasn't tested. Converged again in cells eight times as large, in r²SCAN at the lower cutoff, 61 barriers moved by 0.10 eV (root mean square; 12% of their mean), and most where the defect rearranges the film widely. Nine more had saddles whose filled level lay over r²SCAN's conduction edge or within 0.3 eV of it, and at least four of those ionised. Even with their electrons kept at the defect, the nine fell by 25% on average (17% in HSE06 at those structures), and two by over 75%. At the same structures, 31 r²SCAN barriers differed in VASP by 0.05 eV (root mean square; 6%). Against the RPA at the same structures, 36 barriers of defects with H were on average 12% lower in r²SCAN, and 7 to 8% in HSE06 and DD-PBE0, while HISS's scattered by 12%. For 24 of bare vacancies, the root mean square difference was 5% in HSE06 and DD-PBE0, 10% in r²SCAN and 14% in HISS.", "lab_check": "We found no measured barrier or rate that is known to be this defect's, so these values are unchecked. Models of films' anneals and transistors' drift that were built on like calculations have missed their tests against measurements.", "cell": {"atoms": "In24 Ga36 Zn12 O102", "side_Å": 12.95, "film's_density_g/cm³": 5.81}, "site": "cell 3, site 101 (Ga2Zn), an O that was chosen at random, apart from its cell's others", "charges": [{"charge": "+1", "start": {"vacant_O_site_in_the_perfect_film": {"its_metals_(and_how_many_O_each_has)": "Ga at 1.85 Å (4 O), Ga at 1.88 Å (4 O), Zn at 2.11 Å (5 O)", "Bader_charge_e": -1.3, "electron's_potential_energy_over_the_mean_at_O_eV": -0.13}, "hydrogen_is": "H on metal", "hydrogen": [{"nearest_O_Å": 2.479, "its_metals": "Ga at 1.58 Å (3 O), Ga at 2.10 Å (4 O)", "Bader_charge_e": -0.44}]}, "search": "36 relaxations at neighbouring places, 28 NEBs and 29 saddles", "hops": [{"hop": "H moves among the metals", "saddles_on_the_way": 1, "H_moves_Å": [2.98], "film's_change": {"furthest_move": "Ga by 1.03 Å", "move_over_0.5_Å": "1 Ga and 1 O", "bonds_made": "1 Ga–O"}, "saddle": {"its_unstable_mode_moves_most": "H", "hydrogen": [{"nearest_O_Å": 2.424, "its_metals": "Ga at 1.59 Å (4 O)", "Bader_charge_e": -0.42}], "atoms_within_3.5_Å_of_the_moving_H_xyz": "H 0.00 0.00 0.00; Ga -1.52 -0.22 0.41; Ga 0.87 -2.09 0.48; O -0.98 -2.17 0.45; O -1.73 1.66 0.69; O 2.01 -0.85 1.37; O 1.50 -1.84 -1.25; O 1.30 2.78 -0.97; In 1.23 0.23 2.98; O -3.14 -0.40 -0.71; Ga 1.12 -1.06 -2.86; In -0.70 3.23 -0.41; O -2.63 -0.57 1.99; O 0.66 0.63 -3.34; O -1.37 2.32 -2.20", "imaginary_wavenumber_cm⁻¹": 94}, "end": {"hydrogen_is": "H on metal", "hydrogen": [{"nearest_O_Å": 2.387, "its_metals": "Ga at 1.67 Å (4 O), In at 2.03 Å (5 O)", "Bader_charge_e": -0.49}]}, "end_over_the_start_eV": {"r²SCAN": 0.67, "HSE06": 0.73, "DD-PBE0": 0.73, "HISS": 0.82, "HSE06, relaxed": 0.73}, "barrier_eV": {"r²SCAN": 0.83, "HSE06": 0.89, "DD-PBE0": 0.9, "HISS": 0.99, "HSE06, relaxed": 0.89}, "barrier's_range_across_methods": {"eV": 0.17, "percent_of_their_mean": 18}, "zero-point_change_eV": -0.03, "rates": {"100 °C": {"prefactor_THz": 3.8, "log10_of_the_rate_per_second": {"r²SCAN": 1.4, "HSE06": 0.5, "DD-PBE0": 0.4, "HISS": -0.9, "HSE06, relaxed": 0.5}, "range_in_decades": 2.2, "H's_rate_over_D's": 1.1}, "250 °C": {"prefactor_THz": 3.4, "log10_of_the_rate_per_second": {"r²SCAN": 4.5, "HSE06": 3.9, "DD-PBE0": 3.8, "HISS": 2.9, "HSE06, relaxed": 3.9}, "range_in_decades": 1.6, "H's_rate_over_D's": 1.1}, "400 °C": {"prefactor_THz": 3.2, "log10_of_the_rate_per_second": {"r²SCAN": 6.3, "HSE06": 5.8, "DD-PBE0": 5.8, "HISS": 5.1, "HSE06, relaxed": 5.8}, "range_in_decades": 1.2, "H's_rate_over_D's": 1.1}}}, {"hop": "from H on metal to a hydroxyl", "saddles_on_the_way": 1, "H_moves_Å": [2.07], "film's_change": {"furthest_move": "Ga by 0.84 Å", "move_over_0.5_Å": "1 Ga", "bonds_broken": "1 Ga–O"}, "saddle": {"its_unstable_mode_moves_most": "H", "hydrogen": [{"nearest_O_Å": 1.394, "next_O_Å": 2.43, "between_those_O_Å": 2.86, "nearest_O's_metals": "Zn at 1.93 Å (4 O), In at 2.15 Å (5 O), In at 2.40 Å (6 O)", "its_metals": "Ga at 1.80 Å (3 O)", "Bader_charge_e": 0.05}], "atoms_within_3.5_Å_of_the_moving_H_xyz": "H 0.00 0.00 0.00; O -0.37 1.33 -0.20; Ga 0.99 -1.39 -0.58; O 1.66 0.08 -1.77; Zn -2.25 1.15 0.19; Ga -0.83 -0.93 2.27; O 0.02 0.61 2.69; O -2.40 -0.91 1.14; In 0.40 2.49 1.44; O -1.46 -1.34 -2.14; In 0.26 1.63 -2.50; Ga 2.74 1.28 -0.83; Zn -2.18 -2.22 -0.54; O 2.22 -2.29 0.58; O 2.33 2.15 0.71; O -0.03 -2.60 2.31", "imaginary_wavenumber_cm⁻¹": 1286}, "end": {"hydrogen_is": "a hydroxyl", "hydrogen": [{"nearest_O_Å": 0.978, "next_O_Å": 1.91, "between_those_O_Å": 2.72, "nearest_O's_metals": "Zn at 1.99 Å (4 O), In at 2.19 Å (5 O), In at 2.52 Å (6 O)", "Bader_charge_e": 0.58}], "trapped_electrons": {"of_the_highest_filled_level": "Ga with 3 O has 20% (and gains 0.64 e), Ga with 3 O has 18% (and gains 0.56 e)", "closest_of_those_metals": "Ga–Ga at 2.51 Å, against 3.26 in the perfect film"}}, "end_over_the_start_eV": {"r²SCAN": 0.15, "HSE06": 0.08, "DD-PBE0": 0.1, "HISS": 0.23, "HSE06, relaxed": 0.07}, "barrier_eV": {"r²SCAN": 1.05, "HSE06": 1.12, "DD-PBE0": 1.17, "HISS": 1.38, "HSE06, relaxed": 1.13}, "barrier's_range_across_methods": {"eV": 0.33, "percent_of_their_mean": 28}, "zero-point_change_eV": -0.09, "rates": {"100 °C": {"prefactor_THz": 640.0, "log10_of_the_rate_per_second": {"r²SCAN": 0.6, "HSE06": -0.3, "DD-PBE0": -1.0, "HISS": -3.9, "HSE06, relaxed": -0.4}, "range_in_decades": 4.4, "H's_rate_over_D's": 4.3}, "250 °C": {"prefactor_THz": 180.0, "log10_of_the_rate_per_second": {"r²SCAN": 4.1, "HSE06": 3.4, "DD-PBE0": 2.9, "HISS": 0.9, "HSE06, relaxed": 3.4}, "range_in_decades": 3.2, "H's_rate_over_D's": 2.3}, "400 °C": {"prefactor_THz": 110.0, "log10_of_the_rate_per_second": {"r²SCAN": 6.1, "HSE06": 5.6, "DD-PBE0": 5.3, "HISS": 3.7, "HSE06, relaxed": 5.6}, "range_in_decades": 2.5, "H's_rate_over_D's": 1.9}}}, {"hop": "H moves among the metals", "saddles_on_the_way": 2, "H_moves_Å": [4.52], "film's_change": {"furthest_move": "Ga by 1.03 Å", "move_over_0.5_Å": "1 Ga and 1 O", "bonds_broken": "1 In–O", "bonds_made": "1 In–O and 1 Ga–O"}, "saddle": {"its_unstable_mode_moves_most": "H", "hydrogen": [{"nearest_O_Å": 2.153, "its_metals": "Zn at 1.53 Å (3 O)", "Bader_charge_e": -0.38}], "atoms_within_3.5_Å_of_the_moving_H_xyz": "H 0.00 0.00 0.00; Zn -0.16 -0.54 -1.42; O -0.44 1.76 1.16; Ga 1.03 0.95 1.96; Ga 0.96 -2.11 0.86; O 1.90 -0.65 1.57; O -0.86 -2.33 0.94; O 0.95 -2.29 -0.98; Ga -1.60 0.93 2.33; O 0.48 0.45 -2.95; Zn -0.33 2.99 -0.38; O -1.67 -1.65 -2.13; O -1.45 2.31 -1.82; O -0.09 0.54 3.43", "imaginary_wavenumber_cm⁻¹": 103}, "end": {"hydrogen_is": "H on metal", "hydrogen": [{"nearest_O_Å": 2.516, "its_metals": "Ga at 1.63 Å (4 O)", "Bader_charge_e": -0.47}]}, "end_over_the_start_eV": {"r²SCAN": 0.02, "HSE06": 0.13, "DD-PBE0": 0.15, "HISS": 0.26, "HSE06, relaxed": 0.13}, "barrier_eV": {"r²SCAN": 1.06, "HSE06": 1.14, "DD-PBE0": 1.14, "HISS": 1.2, "HSE06, relaxed": 1.13}, "barrier's_range_across_methods": {"eV": 0.14, "percent_of_their_mean": 12}, "zero-point_change_eV": -0.02, "rates": {"100 °C": {"prefactor_THz": 1.9, "log10_of_the_rate_per_second": {"r²SCAN": -2.1, "HSE06": -3.1, "DD-PBE0": -3.1, "HISS": -4.0, "HSE06, relaxed": -3.0}, "range_in_decades": 1.9, "H's_rate_over_D's": 1.2}, "250 °C": {"prefactor_THz": 1.8, "log10_of_the_rate_per_second": {"r²SCAN": 2.0, "HSE06": 1.2, "DD-PBE0": 1.3, "HISS": 0.7, "HSE06, relaxed": 1.3}, "range_in_decades": 1.3, "H's_rate_over_D's": 1.1}, "400 °C": {"prefactor_THz": 1.7, "log10_of_the_rate_per_second": {"r²SCAN": 4.3, "HSE06": 3.7, "DD-PBE0": 3.7, "HISS": 3.2, "HSE06, relaxed": 3.8}, "range_in_decades": 1.0, "H's_rate_over_D's": 1.1}}}]}], "note_on_the_runs": "A run of rough relaxations has up to four, with the time of all and the steps of the longest.", "run_times": ["rough r²SCAN relaxations of a search, in our DFT code, 9 runs (174 atoms): 494 to 1,717 s each on 4 vCPUs (AMD EPYC, Intel Xeon).", "rough r²SCAN bands, with their saddles and descents, in our DFT code, 28 runs (174 atoms): 140 to 1,766 s each on 8 vCPUs (AMD EPYC, Intel Xeon).", "r²SCAN saddle search and single point, in our DFT code, 3 runs (174 atoms): 236 to 470 s each on 8 vCPUs (AMD EPYC).", "single points in HSE06, DD-PBE0, HISS, with the search for lower states, in our DFT code, 6 runs (174 atoms): 666 to 1,094 s each on 16 vCPUs (AMD EPYC).", "HSE06 saddle search and single point, in our DFT code, 3 runs (174 atoms): 959 to 2,411 s each on 16 vCPUs (AMD EPYC).", "r²SCAN relaxation and single point, in our DFT code, 3 runs (174 atoms): 202 to 268 s each on 8 vCPUs (AMD EPYC, Intel Xeon).", "HSE06 relaxation and single point, in our DFT code, 3 runs (174 atoms): 614 to 632 s each on 16 vCPUs (AMD EPYC).", "the whole cell's rough r²SCAN force constants, by finite differences, in our DFT code, 4 runs (174 atoms): 13,873 to 15,917 s each on 4 vCPUs (AMD EPYC)."]}